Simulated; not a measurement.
{"material": "P6₃/mmc Nb₄AlC₃(0001) on R-3m RbDyO₂(0001)", "family": "metals on semiconductors and insulators", "design": {"substrate": "RbDyO2", "film": "Nb4AlC3", "fit": 1}, "method": "One abrupt interface between two stoichiometric slabs in vacuum, at 0 K, with the film strained to the substrate. Indices are on the axes of each space group's standard setting. Each crystal was relaxed beforehand in r²SCAN+rVV10 in VASP. The learned potential PET-MAD ranked its faces and endings, and with D3 chose the arrangement, and but for magnetic metals and some other magnets set the film's thinning and inner displacements and each slab's far face, which DFT holds as they are. r²SCAN+rVV10 in our DFT code (PAW, 480 eV, dipole correction) relaxed up to 6 Å on each side of the interface, and the same atoms of each slab alone, for up to three pairs of endings. The values are those of the pair with the highest work of separation less the cost of its two cuts, which is the potential's less what the bare slabs gain in DFT. Band edges are those of the unstrained bulk crystals in HSE06, plus any spin–orbit shift from r²SCAN in VASP, lined up by the atoms' potentials in each slab's middle, and followed to the interface along any field there.", "check_against_measurements": {"summary": "The barriers were compared with published measurements on 249 pairs, whatever face was measured and with a pair's two barriers related by its measured gap, and were 0.45 eV off for electrons and 0.53 for holes (root mean square), with the largest misses on wide gaps. Their differences between two substrates under one metal beat predicting none, though for electrons only narrowly without the gaps of over 5 eV, but those between two metals on one substrate didn't: they were 0.44 eV off against 0.38, though 70% of those measured at 0.2 eV or more had the right sign. The works were compared with those of 62 pairs, mostly from liquid drops on ceramics or glass and then raised by 28% (the median by which the solid metals' calculated surface energies exceed their liquids' measured surface tensions), and were 0.76 J/m² too high on average, most of all on nitrides, SiC and diamond, and their differences were worse than predicting none (1.04 against 0.54 J/m²). The dipole is unchecked. Where two metals' barriers were calculated to differ by 0.65 eV or more, the measured difference was typically a third of that, so a ranking of metals is the calculation's, and may not hold in real contacts. The 25 electron barriers that were calculated at 0.6 eV or less, with 1.5 eV or more for holes, were 0.5 eV too low on average. About a fifth of the library was added after this comparison: most of its magnets, ordered alloys and semimetals, every crystal of over 24 atoms, and those with Pr, Nd or a noble gas. Eleven electron barriers with those metals, seven of them Cr's, were then 0.77 eV off, or 0.43 without Cr on BN, which was 2.2 eV too low. Three more were stopped unfinished.", "properties": {"electron barrier": {"bar": "missed, with an error in a change of substrate of 0.63 eV, against a bar of 0.40 and 1.31 for predicting no change", "least_change_taken_as_resolved": "0.65 eV"}, "hole barrier": {"bar": "missed, with an error in a change of substrate of 0.80 eV, against a bar of 0.40 and 1.71 for predicting no change", "least_change_taken_as_resolved": "0.8 eV"}}, "failed": {"a barrier's change between two metals on one substrate": "an error of 0.44 eV, against a bar of 0.40 and 0.38 for predicting no change", "work of separation": "an error in a change of 1.04 J/m², against a bar of 0.45 and 0.54 for predicting no change"}}, "known_limit": "Against measurements of liquid metals on crystals with a gap, this method's works of separation did worse than predicting no change. They are those of ideal, clean faces, and can be many times the measured ones, above all on diamond, SiC and nitrides. Where our DFT code holds a lanthanide's 4f shell in the core, it uses pslibrary's PAW files with an added f projector. That projector was set by agreement with VASP, so a repeat in VASP isn't wholly independent.", "warnings": ["The 4f electrons of Dy are held in the core, as for a trivalent atom, by pslibrary's PAW files with an added f projector that was set by agreement with VASP.", "Nothing tests how far the two crystals would react in time, or whether this interface could be grown. Other faces, endings or oxygen contents can give very different values."], "caution": "Some of these results are doubtful; see the notes after them.", "substrate": {"formula": "RbDyO2", "space_group": "R-3m", "lattice_lengths_A": [3.466, 3.466, 19.428], "face": "(0001)", "cells_in_the_ending": 2, "outer_planes_before_relaxing": "Rb, O₂ at 2.1 Å", "on_the_relaxed_bare_face": "each element's outermost atom lies at a depth of 0.0 Å for Rb, 1.8 Å for O and 2.9 Å for Dy", "hse06_gap_eV": 5.04, "r2scan_rvv10_gap_without_spin_orbit_coupling_eV": 4.04, "spin_orbit_coupling_included": true, "bare_ionisation_energy_eV": 2.27, "bare_electron_affinity_eV": -2.76}, "film": {"formula": "Nb4AlC3", "space_group": "P6_3/mmc", "lattice_lengths_A": [3.135, 3.135, 24.262], "face": "(0001)", "cells_in_the_ending": 1, "outer_planes_before_relaxing": "Nb, C at 1.2 Å, Nb at 2.5 Å", "on_the_relaxed_bare_face": "each element's outermost atom lies at a depth of 0.0 Å for Nb, 1.2 Å for C and 10.1 Å for Al", "note": "The lattice lengths are the unstrained crystal's, and the bare levels the strained film's.", "bare_work_function_eV": 4.69}, "fit": "8 cells of Nb₄AlC₃(0001) on 6 of RbDyO₂(0001), with [11-20] along [1-100], in 62.4 Å² and 136 atoms; the film is strained by −4.2% and −4.2% in the plane and +3.4% along its normal", "values": {"electron_barrier_eV": 4.31, "hole_barrier_eV": 0.72, "work_of_separation_J_per_m2": 0.42, "shortest_distance_across_A": 3.88, "interface_dipole_eV": 3.14}, "standard_errors": {}, "definitions": {"electron_barrier_eV": "The substrate's conduction edge less the Fermi level.", "hole_barrier_eV": "The Fermi level less the substrate's valence edge.", "work_of_separation_J_per_m2": "The energy to part the interface into two relaxed slabs, with the film still strained.", "shortest_distance_across_A": "The shortest distance between an atom of the substrate and one of the film.", "interface_dipole_eV": "How far joining raises the film's levels against the substrate's, from where a common vacuum level puts them."}, "search": ["the learned potential PET-MAD, with D3's dispersion, relaxed 32 placings of 2 pairs of endings, and has a work of separation of 0.71 J/m² for this one", "RbDyO₂(0001) is made neutral by a partly filled outer plane, and ends, before relaxing and in 2 cells of its face, in Rb, O₂ at 2.1 Å", "Nb₄AlC₃ ends, before relaxing and in one cell of its face, in Nb, C at 1.2 Å, Nb at 2.5 Å", "the potential has no spin, and was given Y in place of Dy"], "other_endings": ["in the same DFT with Nb₄AlC₃ ending in Al, Nb at 2.3 Å, which ranks 0.19 J/m² behind: electron barrier 4.33 eV, hole barrier 0.71 eV, dipole +2.75 eV and work of separation 0.32 J/m², with a bare work function of 4.31 eV for Nb₄AlC₃ and Al–Rb nearest across (its joined cell's furthest atom, of Rb, moved 0.30 Å; less sure, for states deep in a bare slab's gap)"], "bonding": "shortest distance across 3.88 Å (Nb–Rb, the film's atom first); contacts within 1.17 times their covalent radii and 0.7 Å of both atoms' shortest: Nb–Rb 12.8 per nm² at 3.88–4.46 Å", "structure": {"cell_A": [[-5.2, -3.002, 0.0], [5.2, -9.006, 0.0], [0.0, 0.0, 46.08]], "symbols": "Rb O O Dy Dy O O Rb Rb O O Dy Dy O O Rb Rb O O Dy Dy O O Rb Rb O O Dy Dy O O Rb Rb O O Dy Dy O O Rb Rb O O Dy Dy O O Rb Rb O O Dy Dy O O Rb Rb O O Dy Dy O O Rb Rb O O Dy Dy O O Rb Al Nb C Nb C Nb C Nb Al Nb C Nb C Nb C Nb Al Nb C Nb C Nb C Nb Al Nb C Nb C Nb C Nb Al Nb C Nb C Nb C Nb Al Nb C Nb C Nb C Nb Al Nb C Nb C Nb C Nb Al Nb C Nb C Nb C Nb", "substrate_atoms": 72, "positions_from_the_learned_potential_A": [[-0.13, -6.08, 6.58], [-1.69, -6.98, 8.52], [1.66, -7.04, 8.41], [1.74, -5.0, 9.51], [-1.75, -5.01, 9.65], [0.02, -5.99, 10.78], [1.69, -3.02, 10.72], [1.73, -7.0, 12.82], [-1.73, -7.0, 12.82], [-0.0, -8.01, 14.92], [1.73, -5.0, 14.92], [-3.47, -6.0, 16.06], [-0.0, -6.0, 16.06], [-0.0, -4.0, 17.2], [-1.73, -7.0, 17.2], [1.73, -5.0, 19.3], [-0.0, -8.01, 19.3], [-0.02, -6.02, 21.28], [-1.7, -8.98, 21.34], [-1.74, -7.01, 22.59], [0.01, -4.0, 22.44], [1.68, -5.02, 23.55], [-1.68, -4.96, 23.63], [0.14, -5.88, 25.59], [-1.86, -3.08, 6.58], [-3.43, -3.98, 8.52], [-0.07, -4.04, 8.41], [0.01, -2.0, 9.51], [1.72, -11.01, 9.65], [-1.71, -2.99, 10.78], [5.16, -9.03, 10.72], [-0.0, -4.0, 12.82], [-3.47, -4.0, 12.82], [-1.73, -5.0, 14.92], [-0.0, -2.0, 14.92], [-5.2, -3.0, 16.06], [-1.73, -3.0, 16.06], [-1.73, -1.0, 17.2], [-3.47, -4.0, 17.2], [-0.0, -2.0, 19.3], [-1.73, -5.0, 19.3], [-1.76, -3.01, 21.27], [-3.43, -5.98, 21.33], [-3.48, -4.01, 22.57], [3.47, -9.99, 22.43], [-0.05, -2.02, 23.53], [1.79, -10.97, 23.63], [-1.6, -2.9, 25.51], [1.6, -9.08, 6.58], [0.04, -9.98, 8.52], [3.4, -10.04, 8.41], [3.47, -8.0, 9.51], [-0.02, -8.01, 9.65], [1.75, -8.99, 10.78], [3.43, -6.02, 10.72], [3.47, -10.01, 12.82], [-0.0, -10.01, 12.82], [-3.47, -2.0, 14.92], [3.47, -8.01, 14.92], [-1.73, -9.01, 16.06], [1.73, -9.01, 16.06], [1.73, -7.0, 17.2], [-0.0, -10.01, 17.2], [3.47, -8.01, 19.3], [-3.47, -2.0, 19.3], [1.71, -9.01, 21.28], [0.03, -11.98, 21.32], [-0.01, -10.01, 22.6], [1.74, -7.0, 22.46], [3.42, -8.03, 23.55], [0.06, -7.96, 23.66], [1.91, -8.91, 25.6], [0.64, -3.65, 39.5], [-2.84, -6.65, 37.24], [-3.7, -5.15, 35.99], [0.63, -3.65, 34.66], [-2.84, -6.66, 33.27], [-3.7, -5.16, 31.93], [0.63, -3.66, 30.53], [-2.83, -6.67, 29.3], [-4.56, -3.65, 39.5], [-2.84, -3.65, 37.24], [-3.7, -2.15, 35.99], [-4.57, -3.65, 34.66], [-2.84, -3.66, 33.27], [-3.71, -2.15, 31.93], [-4.57, -3.65, 30.52], [-2.83, -3.65, 29.36], [-1.96, -5.15, 39.5], [-0.24, -5.15, 37.24], [-1.1, -3.65, 35.99], [-1.97, -5.15, 34.66], [-0.24, -5.16, 33.27], [-1.11, -3.65, 31.95], [-1.97, -5.16, 30.53], [-0.24, -5.16, 29.36], [-1.96, -2.15, 39.5], [-0.24, -2.15, 37.24], [-1.1, -0.65, 35.99], [-1.97, -2.15, 34.66], [-0.24, -2.15, 33.27], [-1.1, -0.64, 31.93], [-1.97, -2.15, 30.54], [-0.25, -2.16, 29.36], [3.24, -8.16, 39.5], [-0.24, -11.16, 37.24], [-1.1, -9.66, 35.99], [3.23, -8.15, 34.66], [-0.24, -11.16, 33.27], [-1.1, -9.66, 31.93], [3.23, -8.16, 30.54], [-0.25, -11.15, 29.3], [-1.96, -8.16, 39.5], [-0.24, -8.15, 37.24], [-1.1, -6.65, 35.99], [-1.97, -8.15, 34.66], [-0.24, -8.16, 33.27], [-1.11, -6.66, 31.93], [-1.97, -8.16, 30.53], [-0.23, -8.15, 29.35], [0.64, -9.66, 39.5], [2.36, -9.65, 37.24], [1.5, -8.15, 35.99], [0.63, -9.66, 34.66], [2.36, -9.66, 33.27], [1.49, -8.15, 31.95], [0.63, -9.66, 30.54], [2.36, -9.65, 29.36], [0.64, -6.66, 39.5], [2.36, -6.65, 37.24], [1.5, -5.15, 35.99], [0.63, -6.65, 34.66], [2.36, -6.65, 33.27], [1.5, -5.15, 31.93], [0.63, -6.66, 30.55], [2.35, -6.66, 29.35]], "relaxed_positions_A": [[-0.13, -6.08, 6.58], [-1.69, -6.98, 8.52], [1.66, -7.04, 8.41], [1.74, -5.0, 9.51], [-1.75, -5.01, 9.65], [0.02, -5.99, 10.78], [1.69, -3.02, 10.72], [1.73, -7.0, 12.82], [-1.73, -7.0, 12.82], [0.0, -8.01, 14.92], [1.73, -5.0, 14.92], [-3.47, -6.0, 16.06], [0.0, -6.0, 16.06], [0.0, -4.0, 17.2], [-1.73, -7.0, 17.2], [1.73, -5.0, 19.3], [0.0, -8.01, 19.3], [-0.03, -6.02, 21.34], [-1.7, -8.98, 21.4], [-1.74, -7.01, 22.62], [0.01, -4.0, 22.46], [1.68, -5.03, 23.56], [-1.67, -4.96, 23.67], [0.12, -5.91, 25.58], [-1.86, -3.08, 6.58], [-3.43, -3.98, 8.52], [-0.07, -4.04, 8.41], [0.01, -2.0, 9.51], [1.72, -11.01, 9.65], [-1.71, -2.99, 10.78], [5.16, -9.03, 10.72], [0.0, -4.0, 12.82], [-3.47, -4.0, 12.82], [-1.73, -5.0, 14.92], [0.0, -2.0, 14.92], [-5.2, -3.0, 16.06], [-1.73, -3.0, 16.06], [-1.73, -1.0, 17.2], [-3.47, -4.0, 17.2], [0.0, -2.0, 19.3], [-1.73, -5.0, 19.3], [-1.76, -3.01, 21.33], [-3.43, -5.98, 21.4], [-3.48, -4.01, 22.61], [3.48, -10.0, 22.46], [-0.05, -2.03, 23.56], [1.8, -10.97, 23.67], [-1.62, -2.93, 25.56], [1.6, -9.08, 6.58], [0.04, -9.98, 8.52], [3.4, -10.04, 8.41], [3.47, -8.0, 9.51], [-0.02, -8.01, 9.65], [1.75, -8.99, 10.78], [3.43, -6.02, 10.72], [3.47, -10.01, 12.82], [0.0, -10.01, 12.82], [-3.47, -2.0, 14.92], [3.47, -8.01, 14.92], [-1.73, -9.01, 16.06], [1.73, -9.01, 16.06], [1.73, -7.0, 17.2], [0.0, -10.01, 17.2], [3.47, -8.01, 19.3], [-3.47, -2.0, 19.3], [1.71, -9.02, 21.34], [0.04, -11.98, 21.4], [-0.01, -10.01, 22.62], [1.74, -7.0, 22.47], [3.42, -8.03, 23.56], [0.07, -7.96, 23.68], [1.88, -8.93, 25.58], [0.64, -3.66, 39.48], [-2.84, -6.66, 37.21], [-3.71, -5.16, 35.97], [0.63, -3.66, 34.63], [-2.84, -6.66, 33.28], [-3.71, -5.16, 31.9], [0.63, -3.66, 30.55], [-2.84, -6.66, 29.36], [-4.56, -3.66, 39.48], [-2.84, -3.66, 37.21], [-3.71, -2.16, 35.97], [-4.57, -3.66, 34.63], [-2.84, -3.66, 33.28], [-3.71, -2.16, 31.9], [-4.58, -3.66, 30.55], [-2.84, -3.65, 29.36], [-1.96, -5.16, 39.48], [-0.24, -5.16, 37.21], [-1.11, -3.66, 35.97], [-1.97, -5.16, 34.63], [-0.24, -5.16, 33.28], [-1.11, -3.66, 31.91], [-1.98, -5.16, 30.55], [-0.24, -5.16, 29.37], [-1.96, -2.16, 39.48], [-0.24, -2.16, 37.21], [-1.11, -0.66, 35.97], [-1.97, -2.16, 34.63], [-0.24, -2.16, 33.28], [-1.11, -0.65, 31.9], [-1.97, -2.16, 30.56], [-0.24, -2.16, 29.36], [3.24, -8.16, 39.48], [-0.24, -11.16, 37.21], [-1.11, -9.66, 35.97], [3.23, -8.16, 34.63], [-0.24, -11.16, 33.28], [-1.11, -9.66, 31.9], [3.23, -8.16, 30.55], [-0.24, -11.16, 29.36], [-1.96, -8.16, 39.48], [-0.24, -8.16, 37.21], [-1.11, -6.66, 35.97], [-1.97, -8.16, 34.63], [-0.24, -8.16, 33.28], [-1.11, -6.66, 31.9], [-1.98, -8.16, 30.55], [-0.24, -8.16, 29.37], [0.64, -9.66, 39.48], [2.36, -9.66, 37.21], [1.49, -8.16, 35.97], [0.63, -9.66, 34.63], [2.36, -9.66, 33.28], [1.49, -8.16, 31.91], [0.62, -9.66, 30.55], [2.36, -9.66, 29.37], [0.64, -6.66, 39.48], [2.36, -6.66, 37.21], [1.49, -5.16, 35.97], [0.63, -6.66, 34.63], [2.36, -6.66, 33.28], [1.49, -5.16, 31.9], [0.63, -6.66, 30.56], [2.36, -6.66, 29.37]], "largest_force_eV_per_A": 0.046}, "notes_on_the_results": {"warnings": ["Alone, the slab of RbDyO₂ has states deep in its gap, as a face that isn't fully reconstructed does. Its bare levels, the dipole and the work may therefore be far from a real surface's, and so may the line-up where the crystals hardly bond."]}, "run_times": ["structure search with the learned potential PET-MAD and D3 (136 atoms): 131 s on 16 vCPUs (AMD EPYC).", "r²SCAN+rVV10 potentials and edges of a bulk crystal in our DFT code (4 atoms): 6 s on 16 vCPUs (AMD EPYC).", "HSE06 band edges of a bulk crystal in our DFT code (4 atoms): 16 s on 16 vCPUs (AMD EPYC).", "r²SCAN+rVV10 relaxation of a slab in our DFT code, 4 runs (64 to 136 atoms): 36 to 1,225 s each on 16 vCPUs (Intel Xeon).", "r²SCAN+rVV10 single point of a slab in our DFT code, 5 runs (64 to 136 atoms): 83 to 1,010 s each on 16 vCPUs (Intel Xeon).", "r²SCAN+rVV10 relaxation of a slab in our DFT code (72 atoms): 228 s on 16 vCPUs (Intel Xeon)."]}